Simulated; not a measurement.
{"property": "segregation of a dopant, solute or vacancy to a planar fault", "host": "Cu", "host_structure": "fcc", "fault": "top of the slip by 1/2[1 -1 0] on (1 1 0)", "guest": "Bi on a site of Cu", "series": ["Guests on sites of Cu at the top of the slip by 1/2[1 -1 0] on (1 1 0) in fcc Cu"], "definition": "A segregation energy is that of the cell with the guest at a site, less that with it at the reference, 10.8 Å from the fault's middle. A negative one means that the fault binds the guest. The crystal has slipped by 0.50 of the vector, where its energy is highest, so a negative one lowers the barrier to slip.", "method": "r²SCAN, with plane waves and PAW, in a fixed periodic cell of 136 sites, in which the faults lie 22 Å apart and the guest 8.8 Å from its images. The learned potential PET-MAD, which knows no charge, relaxed 15 starts, with the guest or its neighbours pushed off each site. r²SCAN relaxed every atom, from each ideal site, keeping each start's symmetry, with each atomic plane's centre held sideways. The plane waves faded out smoothly about a cutoff of 450 eV, with Gaussian smearing of 0.2 eV, and energies are taken to zero width. It was relaxed on 4×4×1 k-points, and its energy is on 7×7×2. The DFT code's search for lower electronic states ran on each final structure, on the coarser mesh, and included magnetic ones. PBEsol and RPBE repeated the main sites as single points on r²SCAN's structures, at 360 and 360 eV. The structures were scaled by 0.997 for PBEsol and 1.027 for RPBE, which brings the pure host to that functional's own volume. There is no spin–orbit coupling, and no vibration or temperature. Neighbours are listed out to 3.08 Å, or to 1.22 times the nearest one's distance if that is more.", "known_errors": "These segregation energies haven't been checked against measurements. Wider or longer cells, or denser k-meshes, moved the energies of ten substitutional solutes in nonmagnetic elemental metals by 0.005 eV (5%) on average, and at most by 0.02. Larger cells weren't tried in compounds. A search with three times the starts and no symmetry changed one of 13 cases drawn at random, none of them an interstitial, by over 0.01 eV. That was Ni in TiN, by 0.06, which can leave its site in several directions. A metal's expansion is an estimate, corrected by the finer mesh's stress and a guessed stiffness, and can differ by 0.05 Å from its relaxed structure's.", "segregation_energy_on_the_site_nearest_the_fault's_middle_eV": {"r2SCAN": -0.436, "PBEsol": -0.448, "RPBE": -0.391}, "agreement": "The methods agree on the sign. They span 0.057, or 13% of their mean size.", "sites": [{"height_ang": -0.75, "segregation_energy_eV": {"r2SCAN": -0.436, "PBEsol": -0.448, "RPBE": -0.391}, "r2SCAN": {"without_the_guest": {"neighbours_ang": "2 Cu at 2.328, 1 Cu at 2.465, 4 Cu at 2.476, 2 Cu at 2.528, 2 Cu at 2.932", "bader_charge_e": -0.02}, "neighbours_ang": "2 Cu at 2.513, 4 Cu at 2.665, 2 Cu at 2.698, 1 Cu at 2.719, 2 Cu at 2.963", "move_off_the_site_ang": 0.11, "bader_charge_e": 0.2, "segregation_on_the_coarser_mesh_eV": -0.455}}, {"height_ang": -1.9, "segregation_energy_eV": {"r2SCAN": -0.244, "PBEsol": -0.249, "RPBE": -0.207}, "r2SCAN": {"without_the_guest": {"neighbours_ang": "4 Cu at 2.476, 2 Cu at 2.528, 4 Cu at 2.551, 1 Cu at 2.557, 2 Cu at 2.932", "bader_charge_e": 0.01}, "neighbours_ang": "4 Cu at 2.643, 2 Cu at 2.656, 4 Cu at 2.708, 1 Cu at 2.780, 2 Cu at 2.903", "move_off_the_site_ang": 0.12, "bader_charge_e": 0.15, "segregation_on_the_coarser_mesh_eV": -0.27}}, {"height_ang": -3.21, "segregation_energy_eV": {"r2SCAN": -0.065}, "r2SCAN": {"without_the_guest": {"neighbours_ang": "1 Cu at 2.465, 1 Cu at 2.514, 4 Cu at 2.520, 2 Cu at 2.528, 4 Cu at 2.551", "bader_charge_e": 0.0}, "neighbours_ang": "2 Cu at 2.648, 1 Cu at 2.658, 4 Cu at 2.664, 4 Cu at 2.679, 1 Cu at 2.689", "move_off_the_site_ang": 0.03, "bader_charge_e": 0.14, "segregation_on_the_coarser_mesh_eV": -0.09}}, {"height_ang": -9.52, "segregation_energy_eV": {"r2SCAN": -0.008}, "r2SCAN": {"without_the_guest": {"neighbours_ang": "12 Cu at 2.529", "bader_charge_e": 0.0}, "neighbours_ang": "2 Cu at 2.651, 8 Cu at 2.662, 2 Cu at 2.688", "move_off_the_site_ang": 0.0, "bader_charge_e": 0.14, "segregation_on_the_coarser_mesh_eV": -0.023}}, {"height_ang": 10.78, "role": "the reference", "stands_at_eV": 0.0, "r2SCAN": {"without_the_guest": {"neighbours_ang": "12 Cu at 2.529", "bader_charge_e": 0.0}, "neighbours_ang": "2 Cu at 2.651, 8 Cu at 2.663, 2 Cu at 2.685", "move_off_the_site_ang": 0.0, "bader_charge_e": 0.14}}], "relaxation_volume_at_the_reference_from_the_cell's_pressure_r2SCAN_ang3": 16.0, "clean_fault_r2SCAN": {"energy_mJ_per_m2": 772, "expansion_along_the_normal_ang": 0.07, "volume_for_each_site_ang3": 11.47}, "perfect_crystal_r2SCAN": {"space_group": "Fm-3m (225)", "unstrained_cell_to_which_the_indices_refer": {"a_ang": 3.576, "b_ang": 3.576, "c_ang": 3.576, "alpha": 90.0, "beta": 90.0, "gamma": 90.0}, "bulk_modulus_at_fixed_shape_and_sites_GPa": 162}, "structures_r2SCAN": {"about": "The atoms are those nearest the guest, in Å from it, with z along the fault's normal.", "cell_ang": [[5.057, -7.151, 0.0], [5.057, 7.151, 0.0], [0.0, -1.788, 21.56]], "at_a_height_of_-0.75_ang": ["Bi 0.000 0.000 0.000", "Cu 0.000 -1.922 1.618", "Cu 0.000 1.926 1.615", "Cu 1.336 1.829 -1.405", "Cu -1.337 -1.828 -1.405", "Cu 1.337 -1.828 -1.405", "Cu -1.336 1.829 -1.405", "Cu 2.694 0.002 -0.144", "Cu -2.694 0.002 -0.144", "Cu 0.000 -0.001 -2.719", "Cu 1.270 0.003 2.676", "Cu -1.270 0.003 2.676", "Cu -2.502 -1.787 1.407", "Cu 2.502 -1.787 1.407", "Cu 2.504 1.791 1.407", "Cu -2.504 1.791 1.407", "Cu 0.000 -3.494 -0.142", "Cu 0.000 3.498 -0.145", "Cu 2.553 0.002 -2.625", "Cu -2.553 0.002 -2.625", "Cu 0.000 -1.805 3.983", "Cu 0.000 1.812 3.981", "Cu 2.526 3.578 -0.113", "Cu -2.526 3.578 -0.113", "Cu 0.000 -3.560 -2.637", "Cu 0.000 3.560 -2.638", "Cu 3.823 1.836 -1.298", "Cu -3.823 1.836 -1.298", "Cu 1.270 1.790 -3.901", "Cu -1.270 -1.789 -3.901"], "at_the_reference": ["Bi 0.000 0.000 0.000", "Cu 2.651 0.000 0.000", "Cu -2.651 0.000 0.000", "Cu 1.325 -1.872 1.354", "Cu 1.325 1.872 -1.354", "Cu -1.325 -1.872 1.354", "Cu -1.325 1.872 -1.354", "Cu 1.324 -1.873 -1.355", "Cu 1.324 1.873 1.355", "Cu -1.324 -1.873 -1.355", "Cu -1.324 1.873 1.355", "Cu 0.000 -0.001 -2.685", "Cu 0.000 0.001 2.685", "Cu 0.000 3.567 -0.001", "Cu 0.000 -3.567 0.001", "Cu 2.540 0.001 -2.561", "Cu 2.540 -0.001 2.561", "Cu -2.540 0.001 -2.561", "Cu -2.540 -0.001 2.561", "Cu -2.528 -3.576 0.000", "Cu -2.528 3.576 0.000", "Cu 3.809 -1.811 1.282", "Cu 3.809 1.811 -1.282", "Cu -3.809 -1.811 1.282", "Cu -3.809 1.811 -1.282", "Cu 0.000 -3.584 2.581", "Cu 0.000 3.584 -2.581", "Cu 0.000 3.586 2.579", "Cu 0.000 -3.586 -2.579", "Cu 1.267 -1.793 3.858"]}, "run_times": ["r²SCAN relaxation of the perfect crystal, in the DFT code (1 atoms): 12 s on 8 vCPUs (AMD EPYC).", "r²SCAN single points of the perfect crystal, in the DFT code (17 atoms): 338 s on 8 vCPUs (AMD EPYC).", "r²SCAN relaxations and single points along a slip, in the DFT code (17 atoms): 1,095 s on 16 vCPUs (AMD EPYC).", "a search of a guest's sites and forms on the learned potential PET-MAD (136 atoms): 44 s on 16 vCPUs (Intel Xeon).", "r²SCAN runs of the wide cell without a guest, in the DFT code, 2 runs (136 atoms): 106 to 1,100 s each on 16 vCPUs (AMD EPYC, Intel Xeon).", "r²SCAN relaxation and single point of a guest at one site, in the DFT code, 5 runs (136 atoms): 1,213 to 3,102 s each on 16 vCPUs (AMD EPYC, Intel Xeon, Intel Xeon 6975P-C).", "PBEsol search for the perfect crystal's volume, in the DFT code (1 atoms): 4 s on 8 vCPUs (AMD EPYC).", "PBEsol single points on r²SCAN's structures, in the DFT code, 3 runs (136 atoms): 411 to 1,216 s each on 16 vCPUs (AMD EPYC, Intel Xeon).", "RPBE search for the perfect crystal's volume, in the DFT code (1 atoms): 6 s on 8 vCPUs (AMD EPYC).", "RPBE single points on r²SCAN's structures, in the DFT code, 3 runs (136 atoms): 523 to 1,130 s each on 16 vCPUs (AMD EPYC, Intel Xeon, Intel Xeon 6975P-C)."]}